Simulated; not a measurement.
{"series": "Adsorption of compounds of S on Ru(0001), with a quarter layer of O in hcp hollows (2×2)", "what_changes": "the ligands", "about": "These values are gathered from the members' own records, and the series may have further members that aren't given here. A pair of members is compared in the methods that have both. The methods disagree on it if two put it in opposite orders, each by more than any stated margin, and it's otherwise too close to tell if one is within that margin. Signs are counted likewise. A percentage is null where the mean size is within the margin. Agreement between methods doesn't show that they're right.", "quantities": [{"quantity": "adsorption energy, in eV", "methods_and_checks": ["Plane-wave PAW DFT, with one adsorbate in a periodic slab's cell. A learned potential proposed the poses, r²SCAN+rVV10 relaxed the best, and the other functionals took its lowest structure, which they relaxed again on metals and left as it was elsewhere, so another form may be lower in them. Each value is for the lowest structure found in which the adsorbate stays whole, counted from the clean slab and the free adsorbate, and is negative for binding. A member that reacted in every start, or in effect in its lowest structure, is missing. Reactions weren't searched for and no barrier was calculated, so a member with no remark on a lower product may be only metastable too. Members can also differ in their cell, as each one's coverage shows, and unlike surfaces in their slab's thickness and in how fully they're ended."], "members": [{"member": "SOCl2", "note": "1.0 per nm²; O bonded to the surface's Ru at 2.22 Å; the search also met a lower product of a reaction, at -5.49 eV in r²SCAN+rVV10; its class is unchecked against measurements", "r²SCAN+rVV10": -0.94, "rev-vdW-DF2": -0.76, "vdW-DF2": -0.58}, {"member": "SF4", "note": "1.0 per nm²; S bonded to the surface's Ru at 2.35 Å, with 1 Ru–O bond of the slab opened; the search also met a lower product of a reaction, at -1.92 eV in r²SCAN+rVV10; its class is unchecked against measurements", "r²SCAN+rVV10": -0.93, "rev-vdW-DF2": -0.7}, {"member": "SF6", "note": "1.0 per nm²; F partly bonded to the surface's Ru at 2.65 Å; the search also met a lower product of a reaction, at -2.05 eV in r²SCAN+rVV10; its class is unchecked against measurements", "r²SCAN+rVV10": -0.39, "rev-vdW-DF2": -0.25}], "agreement": {"margin": 0.05, "all methods": {"on_each_member's_sign": {"agree": 3, "disagree": 0}, "on_each_pair's_order": {"agree": 2, "disagree": 0, "too_close_to_tell": 1}}, "rev-vdW-DF2 against r²SCAN+rVV10": {"on_each_member's_sign": {"agree": 3, "disagree": 0}, "on_each_pair's_order": {"agree": 2, "disagree": 0, "too_close_to_tell": 1}, "mean_difference": 0.183, "mean_absolute_difference_as_percent_of_the_mean_size": 24.3, "mean_absolute_difference_in_changes_between_members_as_percent_of_their_mean_size": 16.4}}}]}